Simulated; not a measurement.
{"material": "P6/mmm ScB₂(10-11) on Pnma GdGaO₃(001)", "family": "metals on semiconductors and insulators", "design": {"substrate": "GdGaO3", "film": "ScB2", "fit": 1}, "method": "One abrupt interface between two stoichiometric slabs in vacuum, at 0 K, with the film strained to the substrate. Indices are on the axes of each space group's standard setting. Each crystal was relaxed beforehand in r²SCAN+rVV10 in VASP. The learned potential PET-MAD ranked its faces and endings, and with D3 chose the arrangement, and but for magnetic metals and some other magnets set the film's thinning and inner displacements and each slab's far face, which DFT holds as they are. r²SCAN+rVV10 in our DFT code (PAW, 480 eV, dipole correction) relaxed up to 6 Å on each side of the interface, and the same atoms of each slab alone, for up to three pairs of endings. The values are those of the pair with the highest work of separation less the cost of its two cuts, which is the potential's less what the bare slabs gain in DFT. Band edges are those of the unstrained bulk crystals in HSE06, plus any spin–orbit shift from r²SCAN in VASP, lined up by the atoms' potentials in each slab's middle, and followed to the interface along any field there.", "check_against_measurements": {"summary": "The barriers were compared with published measurements on 249 pairs, whatever face was measured and with a pair's two barriers related by its measured gap, and were 0.45 eV off for electrons and 0.53 for holes (root mean square), with the largest misses on wide gaps. Their differences between two substrates under one metal beat predicting none, though for electrons only narrowly without the gaps of over 5 eV, but those between two metals on one substrate didn't: they were 0.44 eV off against 0.38, though 70% of those measured at 0.2 eV or more had the right sign. The works were compared with those of 62 pairs, mostly from liquid drops on ceramics or glass and then raised by 28% (the median by which the solid metals' calculated surface energies exceed their liquids' measured surface tensions), and were 0.76 J/m² too high on average, most of all on nitrides, SiC and diamond, and their differences were worse than predicting none (1.04 against 0.54 J/m²). The dipole is unchecked. Where two metals' barriers were calculated to differ by 0.65 eV or more, the measured difference was typically a third of that, so a ranking of metals is the calculation's, and may not hold in real contacts. The 25 electron barriers that were calculated at 0.6 eV or less, with 1.5 eV or more for holes, were 0.5 eV too low on average. About a fifth of the library was added after this comparison: most of its magnets, ordered alloys and semimetals, every crystal of over 24 atoms, and those with Pr, Nd or a noble gas. Eleven electron barriers with those metals, seven of them Cr's, were then 0.77 eV off, or 0.43 without Cr on BN, which was 2.2 eV too low. Three more were stopped unfinished.", "properties": {"electron barrier": {"bar": "missed, with an error in a change of substrate of 0.63 eV, against a bar of 0.40 and 1.31 for predicting no change", "least_change_taken_as_resolved": "0.65 eV"}, "hole barrier": {"bar": "missed, with an error in a change of substrate of 0.80 eV, against a bar of 0.40 and 1.71 for predicting no change", "least_change_taken_as_resolved": "0.8 eV"}}, "failed": {"a barrier's change between two metals on one substrate": "an error of 0.44 eV, against a bar of 0.40 and 0.38 for predicting no change", "work of separation": "an error in a change of 1.04 J/m², against a bar of 0.45 and 0.54 for predicting no change"}}, "known_limit": "Against measurements of liquid metals on crystals with a gap, this method's works of separation did worse than predicting no change. They are those of ideal, clean faces, and can be many times the measured ones, above all on diamond, SiC and nitrides. Where our DFT code holds a lanthanide's 4f shell in the core, it uses pslibrary's PAW files with an added f projector. That projector was set by agreement with VASP, so a repeat in VASP isn't wholly independent.", "warnings": ["The 4f electrons of Gd are held in the core, as for a trivalent atom, by pslibrary's PAW files with an added f projector that was set by agreement with VASP.", "Nothing tests how far the two crystals would react in time, or whether this interface could be grown. Other faces, endings or oxygen contents can give very different values."], "caution": "Some of these results are doubtful; see the notes after them.", "substrate": {"formula": "GdGaO3", "space_group": "Pnma", "lattice_lengths_A": [5.528, 7.578, 5.285], "face": "(001)", "cells_in_the_ending": 1, "outer_planes_before_relaxing": "O₂, O at 0.5 Å, Gd₂Ga₂ at 1.0 Å, O at 1.6 Å", "on_the_relaxed_bare_face": "each element's outermost atom lies at a depth of 0.0 Å for O, 0.8 Å for Gd and 0.9 Å for Ga", "hse06_gap_eV": 5.82, "r2scan_rvv10_gap_without_spin_orbit_coupling_eV": 4.77, "spin_orbit_coupling_included": true, "bare_ionisation_energy_eV": 7.56, "bare_electron_affinity_eV": 1.74}, "film": {"formula": "ScB2", "space_group": "P6/mmm", "lattice_lengths_A": [3.143, 3.143, 3.53], "face": "(10-11)", "cells_in_the_ending": 1, "outer_planes_before_relaxing": "B, Sc at 0.4 Å, B at 0.7 Å, B at 2.2 Å", "on_the_relaxed_bare_face": "each element's outermost atom lies at a depth of 0.0 Å for B and 0.1 Å for Sc", "note": "The lattice lengths are the unstrained crystal's, and the bare levels the strained film's.", "bare_work_function_eV": 3.8}, "fit": "6 cells of ScB₂(10-11) on 2 of GdGaO₃(001), with [1-210] along [110], in 83.8 Å² and 248 atoms; the film is strained by +1.4% and −1.7% in the plane and +0.2% along its normal", "values": {"electron_barrier_eV": 1.8, "hole_barrier_eV": 4.02, "work_of_separation_J_per_m2": 2.44, "shortest_distance_across_A": 1.46, "interface_dipole_eV": 0.26}, "standard_errors": {}, "definitions": {"electron_barrier_eV": "The substrate's conduction edge less the Fermi level.", "hole_barrier_eV": "The Fermi level less the substrate's valence edge.", "work_of_separation_J_per_m2": "The energy to part the interface into two relaxed slabs, with the film still strained.", "shortest_distance_across_A": "The shortest distance between an atom of the substrate and one of the film.", "interface_dipole_eV": "How far joining raises the film's levels against the substrate's, from where a common vacuum level puts them."}, "search": ["the learned potential PET-MAD, with D3's dispersion, relaxed 32 placings, and has a work of separation of 2.73 J/m² for this one", "GdGaO₃ ends, before relaxing and in one cell of its face, in O₂, O at 0.5 Å, Gd₂Ga₂ at 1.0 Å, O at 1.6 Å", "ScB₂ ends, before relaxing and in one cell of its face, in B, Sc at 0.4 Å, B at 0.7 Å, B at 2.2 Å", "the potential has no spin, and was given Y in place of Gd"], "other_endings": [], "bonding": "shortest distance across 1.46 Å (B–O, the film's atom first); contacts within 1.17 times their covalent radii and 0.7 Å of both atoms' shortest: B–O 3.6 per nm² at 1.46–1.49 Å, Sc–O 6.0 per nm² at 2.04–2.15 Å, B–Ga 1.2 per nm² at 2.15 Å, B–Gd 2.4 per nm² at 2.59–3.22 Å, Sc–Ga 1.2 per nm² at 2.86 Å", "structure": {"cell_A": [[5.528, 7.578, 0.0], [-5.528, 7.578, 0.0], [0.0, 0.0, 44.8]], "symbols": "O O O Gd Ga Ga Gd O O O O O O Gd Ga Ga Gd O O O O O O Gd Ga Ga Gd O O O O O O Gd Ga Ga Gd O O O O O O Gd Ga Ga Gd O O O O O O Gd Ga Ga Gd O O O O O O Gd Ga Ga Gd O O O O O O Gd Ga Ga Gd O O O O O O Gd Ga Ga Gd O O O O O O Gd Ga Ga Gd O O O O O O Gd Ga Ga Gd O O O O O O Gd Ga Ga Gd O O O O O O Gd Ga Ga Gd O O O O O O Gd Ga Ga Gd O O O B Sc B B Sc B B Sc B B Sc B B Sc B B Sc B B Sc B B Sc B B Sc B B Sc B B Sc B B Sc B B Sc B B Sc B B Sc B B Sc B B Sc B B Sc B B Sc B B Sc B B Sc B B Sc B B Sc B B Sc B B Sc B B Sc B B Sc B B Sc B B Sc B B Sc B B Sc B B Sc B B Sc B B Sc B B Sc B B Sc B", "substrate_atoms": 140, "positions_from_the_learned_potential_A": [[1.83, 3.61, 7.24], [-3.7, 7.75, 7.24], [0.12, 5.68, 7.66], [-2.6, 9.48, 8.01], [-5.36, 7.55, 8.15], [0.17, 3.82, 8.14], [2.43, 5.69, 8.05], [-0.31, 9.47, 8.33], [-1.63, 11.75, 9.09], [3.9, 7.19, 9.09], [1.07, 4.14, 9.8], [1.08, 7.22, 9.8], [-2.99, 9.47, 10.16], [-0.37, 13.26, 10.58], [-2.75, 7.57, 10.7], [-2.75, 11.38, 10.7], [0.34, 1.89, 10.81], [2.97, 5.68, 11.26], [-1.12, 10.93, 11.76], [-1.12, 8.02, 11.76], [1.66, 3.4, 12.29], [-3.87, 7.97, 12.29], [0.17, 5.68, 12.81], [-2.42, 9.47, 13.25], [0.0, 0.0, 13.34], [0.0, 3.79, 13.34], [2.42, 5.68, 13.43], [-0.17, 9.47, 13.87], [-1.66, 11.76, 14.39], [3.87, 7.19, 14.39], [1.11, 4.18, 14.94], [1.11, 7.19, 14.94], [-2.93, 9.47, 15.46], [-0.35, 13.26, 15.89], [-2.76, 7.58, 15.98], [2.76, 3.79, 15.98], [0.35, 1.89, 16.07], [2.93, 5.68, 16.51], [-1.11, 10.98, 17.03], [-1.11, 7.97, 17.03], [1.66, 3.4, 17.58], [-3.87, 7.97, 17.58], [0.17, 5.68, 18.1], [-2.42, 9.47, 18.54], [0.0, 0.0, 18.63], [0.0, 3.79, 18.63], [2.42, 5.68, 18.71], [-0.17, 9.47, 19.15], [-1.66, 11.73, 19.71], [3.83, 7.18, 19.62], [1.05, 4.19, 20.29], [1.09, 7.19, 20.27], [-2.99, 9.51, 20.69], [-0.38, 13.29, 21.03], [-2.74, 7.64, 21.19], [-2.79, 11.33, 21.27], [0.32, 2.02, 21.31], [2.96, 5.65, 21.68], [-1.2, 11.01, 22.63], [-1.11, 8.0, 22.12], [1.64, 3.34, 22.9], [-3.88, 8.03, 22.88], [0.3, 5.63, 23.33], [-2.35, 9.34, 23.96], [5.48, 7.55, 23.58], [-0.01, 3.84, 23.99], [2.57, 5.45, 23.77], [-0.05, 9.3, 24.38], [2.66, 3.71, 25.37], [4.2, 6.13, 25.44], [1.83, 11.19, 7.24], [1.83, 7.75, 7.24], [0.12, 13.26, 7.66], [2.92, 9.48, 8.01], [0.16, 7.55, 8.15], [0.17, 11.4, 8.14], [-3.1, 5.69, 8.05], [-0.31, 1.9, 8.33], [-1.63, 4.18, 9.09], [-1.62, 7.19, 9.09], [1.07, 11.72, 9.8], [-4.45, 7.22, 9.8], [2.54, 9.47, 10.16], [-0.37, 5.68, 10.58], [2.78, 7.57, 10.7], [-2.75, 3.8, 10.7], [0.34, 9.47, 10.81], [-2.55, 5.68, 11.26], [-1.12, 3.35, 11.76], [4.41, 8.02, 11.76], [1.66, 10.98, 12.29], [1.66, 7.97, 12.29], [0.17, 13.26, 12.81], [3.11, 9.47, 13.25], [-0.0, 7.58, 13.34], [0.0, 11.37, 13.34], [-3.11, 5.68, 13.43], [-0.17, 1.89, 13.87], [-1.66, 4.18, 14.39], [-1.66, 7.19, 14.39], [1.11, 11.76, 14.94], [-4.42, 7.19, 14.94], [2.6, 9.47, 15.46], [-0.35, 5.68, 15.89], [2.76, 7.58, 15.98], [2.76, 11.37, 15.98], [0.35, 9.47, 16.07], [-2.6, 5.68, 16.51], [-1.11, 3.4, 17.03], [4.42, 7.97, 17.03], [1.66, 10.98, 17.58], [1.66, 7.97, 17.58], [0.17, 13.26, 18.1], [3.11, 9.47, 18.54], [-0.0, 7.58, 18.63], [0.0, 11.37, 18.63], [-3.11, 5.68, 18.71], [-0.17, 1.89, 19.15], [-1.66, 4.15, 19.72], [-1.69, 7.17, 19.6], [1.07, 11.76, 20.25], [-4.41, 7.18, 20.22], [2.49, 9.47, 20.76], [-0.36, 5.79, 21.18], [2.74, 7.61, 21.26], [2.75, 11.34, 21.26], [0.24, 9.54, 21.38], [-2.57, 5.68, 21.73], [-1.18, 3.31, 22.55], [4.47, 7.98, 22.07], [1.64, 11.01, 22.83], [1.91, 7.73, 23.12], [0.13, 13.35, 23.22], [2.87, 9.5, 23.97], [0.16, 7.31, 24.33], [0.19, 11.32, 24.12], [-3.21, 5.81, 23.78], [-0.68, 1.21, 24.7], [-2.16, 4.79, 25.43], [-1.77, 7.25, 24.58], [-2.16, 10.63, 37.56], [-1.5, 8.28, 37.47], [-3.54, 9.69, 37.1], [1.02, 2.78, 35.63], [-1.95, 10.5, 35.21], [-1.26, 8.13, 34.92], [-2.16, 8.75, 33.46], [1.3, 2.6, 33.11], [-1.69, 10.32, 32.76], [-2.6, 10.96, 31.32], [-1.9, 8.58, 30.95], [1.55, 2.42, 30.61], [-0.27, 9.36, 29.16], [-2.35, 10.77, 28.88], [-1.61, 8.41, 28.42], [-2.56, 9.06, 26.99], [0.07, 9.24, 26.5], [-2.09, 10.65, 26.47], [0.61, 6.84, 37.56], [1.26, 4.49, 37.47], [-0.78, 5.9, 37.1], [-1.75, 6.57, 35.63], [0.81, 6.71, 35.21], [1.51, 4.34, 34.92], [0.61, 4.96, 33.46], [-1.47, 6.39, 33.11], [1.08, 6.54, 32.76], [0.16, 7.17, 31.32], [0.86, 4.8, 30.96], [-1.21, 6.21, 30.59], [2.5, 5.58, 29.2], [0.42, 7.0, 28.79], [1.11, 4.6, 28.44], [0.23, 5.27, 27.01], [2.75, 5.4, 26.82], [0.81, 6.79, 26.32], [-4.0, 8.1, 37.56], [-3.35, 5.75, 37.47], [0.14, 14.75, 37.1], [4.7, 7.83, 35.63], [-3.8, 7.98, 35.21], [-3.1, 5.6, 34.92], [-4.0, 6.23, 33.46], [4.98, 7.65, 33.11], [-3.53, 7.8, 32.76], [-4.44, 8.43, 31.32], [-3.74, 6.06, 30.95], [5.24, 7.48, 30.61], [-2.11, 6.84, 29.13], [-4.19, 8.25, 28.84], [-3.47, 5.87, 28.4], [-4.41, 6.53, 26.9], [-1.84, 6.68, 26.56], [-3.89, 8.1, 26.5], [-1.23, 4.31, 37.56], [-0.58, 1.97, 37.47], [2.91, 10.96, 37.1], [1.94, 11.62, 35.63], [-1.03, 4.19, 35.21], [-0.34, 1.81, 34.92], [-1.23, 2.44, 33.46], [2.22, 11.44, 33.11], [-0.76, 4.01, 32.76], [-1.68, 4.64, 31.32], [-0.98, 2.27, 30.96], [2.48, 11.28, 30.61], [0.65, 3.05, 29.16], [-1.4, 4.47, 28.83], [-0.71, 2.1, 28.45], [-1.65, 2.72, 27.09], [0.9, 2.88, 26.58], [-1.09, 4.19, 26.23], [-0.31, 13.15, 37.56], [0.34, 10.81, 37.47], [-1.7, 12.22, 37.1], [2.86, 5.3, 35.63], [-0.11, 13.03, 35.21], [0.58, 10.66, 34.92], [-0.31, 11.28, 33.46], [3.14, 5.12, 33.11], [0.16, 12.85, 32.76], [-0.76, 13.48, 31.32], [-0.05, 11.11, 30.97], [3.39, 4.95, 30.62], [1.57, 11.9, 29.17], [-0.48, 13.31, 28.85], [0.19, 10.93, 28.46], [-0.75, 11.56, 27.12], [1.77, 11.7, 26.65], [-0.31, 13.12, 26.33], [2.45, 9.37, 37.56], [3.1, 7.02, 37.47], [1.07, 8.43, 37.1], [0.1, 9.09, 35.63], [2.65, 9.24, 35.21], [3.35, 6.87, 34.92], [2.45, 7.49, 33.46], [0.38, 8.91, 33.11], [2.92, 9.06, 32.76], [2.01, 9.69, 31.32], [2.71, 7.32, 30.97], [0.63, 8.73, 30.6], [4.34, 8.11, 29.18], [2.27, 9.53, 28.87], [2.99, 7.16, 28.47], [2.07, 7.81, 27.03], [4.56, 7.97, 26.57], [2.5, 9.4, 26.54]], "relaxed_positions_A": [[1.83, 3.61, 7.24], [-3.7, 7.75, 7.24], [0.12, 5.68, 7.66], [-2.6, 9.48, 8.01], [-5.36, 7.55, 8.15], [0.17, 3.82, 8.14], [2.43, 5.69, 8.05], [-0.31, 9.47, 8.33], [-1.63, 11.75, 9.09], [3.9, 7.19, 9.09], [1.07, 4.14, 9.8], [1.08, 7.22, 9.8], [-2.99, 9.47, 10.16], [-0.37, 13.26, 10.58], [-2.75, 7.57, 10.7], [-2.75, 11.38, 10.7], [0.34, 1.89, 10.81], [2.97, 5.68, 11.26], [-1.12, 10.93, 11.76], [-1.12, 8.02, 11.76], [1.66, 3.4, 12.29], [-3.87, 7.97, 12.29], [0.17, 5.68, 12.81], [-2.42, 9.47, 13.25], [0.0, 0.0, 13.34], [0.0, 3.79, 13.34], [2.42, 5.68, 13.43], [-0.17, 9.47, 13.87], [-1.66, 11.76, 14.39], [3.87, 7.19, 14.39], [1.11, 4.18, 14.94], [1.11, 7.19, 14.94], [-2.93, 9.47, 15.46], [-0.35, 13.26, 15.89], [-2.76, 7.58, 15.98], [2.76, 3.79, 15.98], [0.35, 1.89, 16.07], [2.93, 5.68, 16.51], [-1.11, 10.98, 17.03], [-1.11, 7.97, 17.03], [1.66, 3.4, 17.58], [-3.87, 7.97, 17.58], [0.17, 5.68, 18.1], [-2.42, 9.47, 18.54], [0.0, 0.0, 18.63], [0.0, 3.79, 18.63], [2.42, 5.68, 18.71], [-0.17, 9.47, 19.15], [-1.64, 11.72, 19.71], [3.85, 7.19, 19.61], [1.08, 4.19, 20.24], [1.1, 7.21, 20.26], [-2.95, 9.51, 20.72], [-0.34, 13.29, 21.08], [-2.74, 7.64, 21.2], [-2.76, 11.34, 21.27], [0.33, 2.03, 21.33], [2.96, 5.66, 21.69], [-1.16, 11.02, 22.65], [-1.16, 7.98, 22.2], [1.69, 3.41, 22.86], [-3.91, 8.04, 22.91], [0.24, 5.65, 23.44], [-2.35, 9.36, 23.98], [5.45, 7.6, 23.62], [-0.02, 3.75, 24.04], [2.54, 5.49, 23.82], [0.01, 9.23, 24.47], [2.62, 3.69, 25.48], [4.13, 6.07, 25.6], [1.83, 11.19, 7.24], [1.83, 7.75, 7.24], [0.12, 13.26, 7.66], [2.92, 9.48, 8.01], [0.16, 7.55, 8.15], [0.17, 11.4, 8.14], [-3.1, 5.69, 8.05], [-0.31, 1.9, 8.33], [-1.63, 4.18, 9.09], [-1.62, 7.19, 9.09], [1.07, 11.72, 9.8], [-4.45, 7.22, 9.8], [2.54, 9.47, 10.16], [-0.37, 5.68, 10.58], [2.78, 7.57, 10.7], [-2.75, 3.8, 10.7], [0.34, 9.47, 10.81], [-2.55, 5.68, 11.26], [-1.12, 3.35, 11.76], [4.41, 8.02, 11.76], [1.66, 10.98, 12.29], [1.66, 7.97, 12.29], [0.17, 13.26, 12.81], [3.11, 9.47, 13.25], [0.0, 7.58, 13.34], [0.0, 11.37, 13.34], [-3.11, 5.68, 13.43], [-0.17, 1.89, 13.87], [-1.66, 4.18, 14.39], [-1.66, 7.19, 14.39], [1.11, 11.76, 14.94], [-4.42, 7.19, 14.94], [2.6, 9.47, 15.46], [-0.35, 5.68, 15.89], [2.76, 7.58, 15.98], [2.76, 11.37, 15.98], [0.35, 9.47, 16.07], [-2.6, 5.68, 16.51], [-1.11, 3.4, 17.03], [4.42, 7.97, 17.03], [1.66, 10.98, 17.58], [1.66, 7.97, 17.58], [0.17, 13.26, 18.1], [3.11, 9.47, 18.54], [0.0, 7.58, 18.63], [0.0, 11.37, 18.63], [-3.11, 5.68, 18.71], [-0.17, 1.89, 19.15], [-1.64, 4.15, 19.7], [-1.66, 7.21, 19.61], [1.1, 11.75, 20.21], [-4.38, 7.2, 20.18], [2.53, 9.47, 20.76], [-0.34, 5.76, 21.24], [2.78, 7.62, 21.28], [2.78, 11.33, 21.26], [0.27, 9.49, 21.42], [-2.61, 5.7, 21.69], [-1.17, 3.42, 22.46], [4.54, 7.91, 22.03], [1.63, 11.05, 22.82], [1.91, 7.76, 23.05], [0.12, 13.37, 23.31], [2.62, 9.53, 24.16], [0.05, 7.24, 24.51], [0.16, 11.42, 24.14], [-3.17, 5.77, 23.8], [-0.99, 1.04, 24.74], [-2.21, 4.76, 25.56], [-1.86, 7.27, 24.73], [-2.22, 10.6, 37.74], [-1.57, 8.25, 37.65], [-3.6, 9.67, 37.28], [0.95, 2.75, 35.81], [-2.02, 10.48, 35.39], [-1.32, 8.1, 35.1], [-2.22, 8.72, 33.64], [1.23, 2.57, 33.29], [-1.75, 10.3, 32.94], [-2.66, 10.93, 31.5], [-1.98, 8.56, 31.11], [1.49, 2.4, 30.78], [-0.35, 9.35, 29.34], [-2.44, 10.76, 29.02], [-1.71, 8.41, 28.59], [-2.67, 9.06, 27.17], [-0.01, 9.23, 26.62], [-2.15, 10.65, 26.6], [0.54, 6.81, 37.74], [1.2, 4.46, 37.65], [-0.84, 5.88, 37.28], [-1.81, 6.54, 35.81], [0.75, 6.69, 35.39], [1.44, 4.31, 35.1], [0.54, 4.93, 33.64], [-1.53, 6.36, 33.29], [1.02, 6.51, 32.94], [0.1, 7.14, 31.5], [0.78, 4.77, 31.13], [-1.28, 6.19, 30.77], [2.41, 5.56, 29.37], [0.34, 6.99, 28.95], [1.01, 4.59, 28.62], [0.09, 5.25, 27.19], [2.63, 5.4, 26.94], [0.67, 6.8, 26.51], [-4.06, 8.07, 37.74], [-3.41, 5.73, 37.65], [0.08, 14.72, 37.28], [4.64, 7.8, 35.81], [-3.86, 7.95, 35.39], [-3.16, 5.58, 35.1], [-4.06, 6.2, 33.64], [4.92, 7.62, 33.29], [-3.59, 7.77, 32.94], [-4.51, 8.4, 31.5], [-3.82, 6.04, 31.11], [5.18, 7.45, 30.78], [-2.2, 6.83, 29.32], [-4.27, 8.25, 28.98], [-3.57, 5.86, 28.59], [-4.52, 6.54, 27.13], [-1.98, 6.69, 26.72], [-4.03, 8.12, 26.62], [-1.3, 4.29, 37.74], [-0.65, 1.94, 37.65], [2.85, 10.93, 37.28], [1.87, 11.59, 35.81], [-1.1, 4.16, 35.39], [-0.4, 1.79, 35.1], [-1.3, 2.41, 33.64], [2.16, 11.41, 33.29], [-0.83, 3.98, 32.94], [-1.74, 4.61, 31.5], [-1.05, 2.25, 31.13], [2.41, 11.25, 30.78], [0.56, 3.03, 29.34], [-1.5, 4.46, 29.01], [-0.8, 2.09, 28.64], [-1.76, 2.73, 27.29], [0.83, 2.89, 26.63], [-1.27, 4.26, 26.56], [-0.38, 13.13, 37.74], [0.28, 10.78, 37.65], [-1.76, 12.19, 37.28], [2.8, 5.28, 35.81], [-0.17, 13.0, 35.39], [0.52, 10.63, 35.1], [-0.38, 11.25, 33.64], [3.08, 5.1, 33.29], [0.09, 12.82, 32.94], [-0.82, 13.45, 31.5], [-0.13, 11.08, 31.13], [3.33, 4.93, 30.79], [1.48, 11.88, 29.35], [-0.56, 13.31, 29.01], [0.1, 10.92, 28.64], [-0.84, 11.56, 27.3], [1.7, 11.71, 26.8], [-0.41, 13.11, 26.54], [2.39, 9.34, 37.74], [3.04, 6.99, 37.65], [1.0, 8.4, 37.28], [0.03, 9.07, 35.81], [2.59, 9.21, 35.39], [3.29, 6.84, 35.1], [2.39, 7.46, 33.64], [0.31, 8.88, 33.29], [2.86, 9.03, 32.94], [1.94, 9.66, 31.5], [2.63, 7.3, 31.12], [0.56, 8.71, 30.78], [4.26, 8.1, 29.36], [2.18, 9.52, 29.05], [2.91, 7.14, 28.64], [1.97, 7.8, 27.23], [4.48, 7.96, 26.67], [2.4, 9.4, 26.74]], "largest_force_eV_per_A": 0.048}, "notes_on_the_results": {"warnings": ["The joined cell has rearranged, moving an atom of O in GdGaO₃ by 1.4 Å, and another search could end elsewhere.", "The crystals have begun to react or mix, and the values include that. These atoms have lost at least half of their shortest bonds to their own crystal, and are bonded to the other: 2 O of GdGaO₃ (from Ga to B) and 1 O of GdGaO₃ (from Ga to Sc)."]}, "run_times": ["structure search with the learned potential PET-MAD and D3 (248 atoms): 535 s on 16 vCPUs (AMD EPYC).", "r²SCAN+rVV10 potentials and edges of a bulk crystal in our DFT code (20 atoms): 6 s on 16 vCPUs (AMD EPYC).", "HSE06 band edges of a bulk crystal in our DFT code (20 atoms): 21 s on 60 vCPUs (AMD EPYC).", "r²SCAN+rVV10 relaxation of a slab in our DFT code, 4 runs (140 to 248 atoms): 489 to 4,462 s each on 16 vCPUs (Intel Xeon).", "r²SCAN+rVV10 single point of a slab in our DFT code (248 atoms): 1,318 s on 60 vCPUs (Intel Xeon).", "r²SCAN+rVV10 single point of a slab in our DFT code (140 atoms): 1,296 s on 16 vCPUs (Intel Xeon).", "r²SCAN+rVV10 relaxation of a slab in our DFT code (108 atoms): 117 s on 16 vCPUs (Intel Xeon).", "r²SCAN+rVV10 single point of a slab in our DFT code (108 atoms): 178 s on 16 vCPUs (Intel Xeon)."]}